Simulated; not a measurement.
{"subject": "Diffusion of O along the coincidence interface of Cu(111) with N-terminated wurtzite AlN(000-1)", "series": ["Solutes and the host's own atoms diffusing along the coincidence interface of Cu(111) with N-terminated wurtzite AlN(000-1), in which the moving element changes", "Diffusion of O along interfaces of Cu (fcc), in which the liner or cap changes"], "method": "Plane-wave PAW r²SCAN, at a cutoff of 540 eV, with no spin–orbit coupling, zero-point energy, tunnelling or entropy. The periodic cell has 160 sites and one defect, 9.1 Å from its images. Its size is fixed, as are the atoms at its second interface, 14.5 Å away through the Cu and 10.2 Å on the other side. The perfect crystal's cell has 108 sites, and meshes that are about as dense. A learned potential proposed the defect's forms and the hops between them, some of several atoms at once, from 4.5 Å into the Cu, where heights are negative, to 1.0 Å beyond the interface. The guest wasn't tried on the sites of the AlN or inside that, where it may lie lower. An optimiser of ours then relaxed on r²SCAN's forces the forms that might be lowest, and the forms and saddles of the lowest routes, aiming at 0.03 eV/Å, on 6 k-points and with a Gaussian smearing of 0.25 eV. Those runs had no spin. Hops in which atoms pass from site to site in a ring round the cell were left out. Each relaxed hop was traced from end to end, in steps that move no atom by more than about 1 Å, so a short one may have no points but its ends and its top. No frequencies were calculated. Each energy is a single point on 34 k-points, with a search for lower electronic states, extrapolated from a smearing of 0.15 eV. There the program solves a few k-points and interpolates to the rest, and the search's trials take a coarser mesh. The other methods are such single points on r²SCAN's deciding structures, on 34 k-points, scaled to their own volume of Cu: PBEsol (510 eV, lengths × 0.9964) and RPBE (510 eV, lengths × 1.0269). Lengths, charges and moments are r²SCAN's. A route is a chain of hops that carries O on without end, at least partly along the named direction, and its migration barrier is its highest point over that defect's lowest form. Each activation energy counts from the lowest state in its own cell, so where the interface binds the mover it can have a higher one than the crystal and still carry more. An activation energy adds the cost of forming that defect from the lowest state of O in the same cell, with the host's atoms taken from or given to the perfect crystal. O was made to travel only as an interstitial.", "known_errors": "In random cases without a gap, a second search, twice as hard and on another potential, changed the easiest direction's value by 0.03 eV on average (2% of the mean value), and by over 0.1 eV in 4 of 32, and the other direction's by 0.02 eV on average (1% of the mean value), and by over 0.1 eV in 3 of 32. In tests, mostly of metals' grain boundaries, a new search in a cell of about twice the area changed the easiest direction's value by 0.15 eV on average (8% of the mean value), and by over 0.1 eV in 7 of 12, and the other direction's by 0.13 eV on average (6% of the mean value), and by over 0.1 eV in 3 of 11. One ordered boundary or interface at 0 K isn't a real one, which is more disordered and has many routes.", "lab_check": "This sort missed its lab check, of activation energies along wires' interfaces. Differences between liners or caps were off by 0.39 eV, or 128% of their measured size. Real liners and caps are often amorphous, and ours are crystals.", "clean_interface": {"method": "r²SCAN", "surface_cells_of_wire_and_partner": [13, 9], "angle_between_their_shortest_lattice_vectors_deg": 13.9, "wire_strain_percent": 0, "partner_principal_strains_percent": [-2.2, -2.2], "wire_thickness_A": 14.5, "partner_thickness_A": 10.3, "wire_atoms_in_a_full_layer": 13, "wire_atoms_added_at_the_interface": -3, "wires_outer_layers": [{"atoms": 10, "spacing_from_the_partners_first_layer_A": 1.85}], "pairs_across_the_interface": {"Cu-Al": {"shortest_A": 2.76, "within_3.04_A": {"pairs_per_nm2": 25.0, "mean_A": 2.9}}, "Cu-N": {"shortest_A": 1.92, "within_2.44_A": {"pairs_per_nm2": 16.7, "mean_A": 2.06}}}, "work_of_parting_one_layer_within_the_wire_J_m2": 3.4, "found_by": "learned potentials' searches over translations and the number of the wire's atoms, with the lowest forms relaxed in r²SCAN. The orientation and termination were chosen, and the interface was kept sharp."}, "in_the_perfect_crystal": [{"defect": "O on a site", "searched": {"PET-MAD": {"starts": 5, "forms": 1}, "r²SCAN": {"forms": 1}}, "forms": [{"form": "A", "O": {"neighbours_A": {"Cu": [2.0, 2.0, 2.0, 2.0]}, "next_atom_beyond_those_A": 2.66, "Voronoi_volume_A3": 10.8, "from_the_nearest_Cu_site_A": 0.98, "Bader_charge_e": -1.06}, "over_the_lowest_form_eV": {"r²SCAN": 0.0}}], "lowest_form_over_the_lowest_state_of_O_here_eV": {"r²SCAN": 0.28, "PBEsol": 0.25, "RPBE": 0.21}}, {"defect": "O as an interstitial", "searched": {"PET-MAD": {"starts": 23, "forms": 2, "paths": 8}, "r²SCAN": {"forms": 2, "paths": 1}}, "forms": [{"form": "A", "O": {"neighbours_A": {"Cu": [1.96, 1.96, 1.96, 1.97, 1.97, 1.97]}, "next_atom_beyond_those_A": 3.13, "Voronoi_volume_A3": 7.6, "Bader_charge_e": -1.17}, "over_the_lowest_form_eV": {"r²SCAN": 0.0}}, {"form": "B", "O": {"neighbours_A": {"Cu": [1.85, 1.85, 1.85, 1.85]}, "next_atom_beyond_those_A": 2.99, "Voronoi_volume_A3": 9.1, "Bader_charge_e": -1.09}, "over_the_lowest_form_eV": {"r²SCAN": 0.46}}], "lowest_form_over_the_lowest_state_of_O_here_eV": {"r²SCAN": 0.0, "PBEsol": 0.0, "RPBE": 0.0}, "main_hops": [{"hop": 1, "between_forms": ["A", "B"], "atoms_that_move_A": [["O", 1.54]], "O_at_the_top": {"neighbours_A": {"Cu": [1.84, 1.84, 1.85, 2.1]}, "next_atom_beyond_those_A": 2.49, "Voronoi_volume_A3": 8.6, "Bader_charge_e": -1.1}, "top_over_its_two_ends_eV": {"r²SCAN": [0.59, 0.14]}, "top_over_the_lowest_form_eV": {"r²SCAN": 0.59}}], "lowest_route_in_any_direction": {"hops_in_a_repeat": 2, "repeat_A": 2.53, "highest_hop": 1, "migration_barrier_eV": {"r²SCAN": 0.59, "PBEsol": 0.57, "RPBE": 0.47}}}], "at_the_interface": [{"defect": "O on a site", "searched": {"PET-MAD": {"starts": 25, "forms": 12}, "r²SCAN": {"forms": 5}}, "forms": [{"form": "A", "O": {"height_A": -1.76, "neighbours_A": {"Cu": [1.95, 1.98, 1.99, 2.24, 2.29, 2.54]}, "next_atom_beyond_those_A": 3.1, "Voronoi_volume_A3": 11.5, "from_the_nearest_Cu_site_A": 0.97, "Bader_charge_e": -1.05}, "over_the_lowest_form_eV": {"r²SCAN": 0.0}}, {"form": "B", "O": {"height_A": -1.75, "neighbours_A": {"Cu": [1.96, 1.96, 1.99, 1.99]}, "next_atom_beyond_those_A": 2.57, "Voronoi_volume_A3": 11.5, "from_the_nearest_Cu_site_A": 1.7, "Bader_charge_e": -1.06}, "host_atoms_well_off_their_sites": 1, "over_the_lowest_form_eV": {"r²SCAN": 0.03}}], "lowest_form_over_the_lowest_state_of_O_here_eV": {"r²SCAN": 0.23, "PBEsol": 0.34, "RPBE": 0.0}}, {"defect": "O as an interstitial", "searched": {"PET-MAD": {"starts": 138, "forms": 77, "paths": 653}, "r²SCAN": {"forms": 11, "paths": 11, "further_tops_looked_at": 33}}, "forms": [{"form": "A", "O": {"height_A": -1.68, "neighbours_A": {"Cu": [1.95, 1.96, 2.04, 2.05, 2.15]}, "next_atom_beyond_those_A": 2.65, "Voronoi_volume_A3": 10.2, "Bader_charge_e": -1.08}, "atoms_between_sites": ["Cu", "O"], "host_atoms_well_off_their_sites": 1, "over_the_lowest_form_eV": {"r²SCAN": 0.0}}, {"form": "B", "O": {"height_A": -1.77, "neighbours_A": {"Cu": [1.91, 1.96, 1.97, 2.02]}, "next_atom_beyond_those_A": 2.55, "Voronoi_volume_A3": 10.4, "Bader_charge_e": -1.07}, "over_the_lowest_form_eV": {"r²SCAN": 0.12}}, {"form": "C", "O": {"height_A": -1.56, "neighbours_A": {"Cu": [1.95, 1.96, 2.02, 2.03, 2.29]}, "next_atom_beyond_those_A": 2.64, "Voronoi_volume_A3": 10.5, "Bader_charge_e": -1.07}, "atoms_between_sites": ["Cu", "Cu", "Cu", "O"], "host_atoms_well_off_their_sites": 1, "over_the_lowest_form_eV": {"r²SCAN": 0.13}}, {"form": "D", "O": {"height_A": -1.55, "neighbours_A": {"Cu": [1.94, 1.98, 2.02, 2.05, 2.06]}, "next_atom_beyond_those_A": 2.58, "Voronoi_volume_A3": 9.3, "Bader_charge_e": -1.09}, "over_the_lowest_form_eV": {"r²SCAN": 0.2}}, {"form": "E", "O": {"height_A": -1.72, "neighbours_A": {"Cu": [1.93, 1.99, 2.0, 2.02, 2.07]}, "next_atom_beyond_those_A": 2.78, "Voronoi_volume_A3": 10.6, "Bader_charge_e": -1.09}, "atoms_between_sites": ["Cu", "O"], "host_atoms_well_off_their_sites": 1, "over_the_lowest_form_eV": {"r²SCAN": 0.22}}, {"form": "F", "O": {"height_A": -1.76, "neighbours_A": {"Cu": [1.92, 1.98, 2.05, 2.08, 2.26]}, "next_atom_beyond_those_A": 2.85, "Voronoi_volume_A3": 11.1, "Bader_charge_e": -1.06}, "atoms_between_sites": ["Cu", "O"], "host_atoms_well_off_their_sites": 1, "over_the_lowest_form_eV": {"r²SCAN": 0.23}}, {"form": "G", "O": {"height_A": -1.77, "neighbours_A": {"Cu": [1.94, 1.96, 2.05, 2.06, 2.27]}, "next_atom_beyond_those_A": 2.87, "Voronoi_volume_A3": 11.1, "Bader_charge_e": -1.06}, "atoms_between_sites": ["Cu", "Cu", "O"], "host_atoms_well_off_their_sites": 2, "over_the_lowest_form_eV": {"r²SCAN": 0.25}}], "lowest_form_over_the_lowest_state_of_O_here_eV": {"r²SCAN": 0.0, "PBEsol": 0.0, "RPBE": 0.09}, "main_hops": [{"hop": 1, "between_forms": ["C", "B"], "atoms_that_move_A": [["Cu", 2.34], ["O", 1.09]], "O_at_the_top": {"height_A": -1.72, "neighbours_A": {"Cu": [1.96, 1.96, 1.97, 1.99, 2.27]}, "next_atom_beyond_those_A": 2.69, "Voronoi_volume_A3": 10.3, "Bader_charge_e": -1.08}, "top_over_its_two_ends_eV": {"r²SCAN": [0.27, 0.28]}, "top_over_the_lowest_form_eV": {"r²SCAN": 0.4}}, {"hop": 2, "between_forms": ["F", "G"], "atoms_that_move_A": [["Cu", 1.98], ["Cu", 1.69], ["Cu", 1.12]], "Cu_at_the_top": {"height_A": -0.79, "neighbours_A": {"N": [2.15, 2.39], "Cu": [2.29, 2.34, 2.41, 2.58, 2.66, 2.7], "Al": [2.61]}, "next_atom_beyond_those_A": 2.78, "Voronoi_volume_A3": 12.1, "Bader_charge_e": 0.29}, "top_over_its_two_ends_eV": {"r²SCAN": [0.18, 0.17]}, "top_over_the_lowest_form_eV": {"r²SCAN": 0.41}}, {"hop": 3, "between_forms": ["E", "D"], "atoms_that_move_A": [["O", 2.22], ["Cu", 1.62]], "O_at_the_top": {"height_A": -1.66, "neighbours_A": {"Cu": [1.89, 2.0, 2.02, 2.09]}, "next_atom_beyond_those_A": 2.46, "Voronoi_volume_A3": 10.5, "Bader_charge_e": -1.06}, "top_over_its_two_ends_eV": {"r²SCAN": [0.19, 0.21]}, "top_over_the_lowest_form_eV": {"r²SCAN": 0.41}}, {"hop": 4, "between_forms": ["A", "B"], "atoms_that_move_A": [["O", 2.32]], "O_at_the_top": {"height_A": -1.69, "neighbours_A": {"Cu": [1.86, 1.93, 2.03, 2.14, 2.39]}, "next_atom_beyond_those_A": 2.7, "Voronoi_volume_A3": 11.3, "Bader_charge_e": -1.05}, "top_over_its_two_ends_eV": {"r²SCAN": [0.41, 0.3]}, "top_over_the_lowest_form_eV": {"r²SCAN": 0.41}}], "lowest_route_along_[-101]": {"hops_in_a_repeat": 9, "repeat_A": {"[-101]": 6.32, "[1-21]": 6.57}, "highest_hop": 4, "migration_barrier_eV": {"r²SCAN": 0.41, "PBEsol": 0.41, "RPBE": 0.36}}, "lowest_route_along_[1-21]": {"hops_in_a_repeat": 9, "repeat_A": {"[-101]": 6.32, "[1-21]": 6.57}, "highest_hop": 4, "migration_barrier_eV": {"r²SCAN": 0.41, "PBEsol": 0.41, "RPBE": 0.36}}}], "result": {"in the perfect crystal": {"carried_in_r²SCAN_by": "O as an interstitial", "activation_energy_eV": {"r²SCAN": 0.59, "PBEsol": 0.57, "RPBE": 0.47}}, "along [-101]": {"carried_in_r²SCAN_by": "O as an interstitial", "activation_energy_eV": {"r²SCAN": 0.41, "PBEsol": 0.41, "RPBE": 0.44}}, "along [1-21]": {"carried_in_r²SCAN_by": "O as an interstitial", "activation_energy_eV": {"r²SCAN": 0.41, "PBEsol": 0.41, "RPBE": 0.44}}, "segregation_energy_eV_negative_if_bound": {"r²SCAN": -0.96, "PBEsol": -1.06, "RPBE": -0.95}, "easiest_direction_less_the_perfect_crystal_eV": {"r²SCAN": -0.18, "PBEsol": -0.16, "RPBE": -0.02}, "with_the_segregation_energy_counted": {"about": "That difference plus the segregation energy is the change in the activation energy of the flux of O, while it's dilute and in equilibrium with the perfect crystal. A strongly bound one soon fills its sites, and then gains less.", "easiest_direction_less_the_perfect_crystal_eV": {"r²SCAN": -1.14, "PBEsol": -1.22, "RPBE": -0.98}, "agreement": "The methods agree on the sign. In r²SCAN, PBEsol and RPBE that flux has a lower activation energy along the interface. They span 0.24 eV, or 20% of the largest."}, "log10_rates": {"about": "The common logarithm of (kT/h) exp(−E/kT), per second, with that activation energy as E. The prefactor is assumed, and entropies and correlation are left out, so it may be off by a few powers of ten.", "at_100_C": {"easiest direction": {"r²SCAN": 7.4, "PBEsol": 7.4, "RPBE": 6.9, "spread": 0.5}, "perfect crystal": {"r²SCAN": 4.9, "PBEsol": 5.2, "RPBE": 6.5, "spread": 1.6}}, "at_400_C": {"easiest direction": {"r²SCAN": 10.1, "PBEsol": 10.1, "RPBE": 9.9, "spread": 0.2}, "perfect crystal": {"r²SCAN": 8.7, "PBEsol": 8.9, "RPBE": 9.6, "spread": 0.9}}}}, "structures": {"of": "O as an interstitial, at the interface, relaxed in r²SCAN", "cell_A": [[8.849, 2.1896, 0.0], [-6.3207, 6.5687, 0.0], [0.0, 0.0, 24.7168]], "interface_at_z_A": 12.36, "symbols": "Cu Cu Cu Cu Cu Cu Cu Cu Cu Cu Cu Cu Cu N N N N N N N N N Al Al Al Al Al Al Al Al Al Cu Cu Cu Cu Cu Cu Cu Cu Cu Cu Cu Cu Cu Cu Cu Cu Cu Cu Cu Cu Cu Cu Cu Cu Cu Cu Cu Cu Cu Cu Cu Cu Cu Cu Cu Cu Cu Cu Cu Cu Cu Cu Cu Cu Cu Cu Cu Cu Cu Cu Cu Cu Cu Cu Cu Cu Cu Cu Cu Cu Cu Cu Cu Cu Cu Cu Cu Cu Cu Cu Cu Cu Cu Cu Cu N N N N N N N N N Al Al Al Al Al Al Al Al Al N N N N N N N N N Al Al Al Al Al Al Al Al Al N N N N N N N N N Al Al Al Al Al Al Al Al Al O", "lowest_form_A": [[5.06, 5.32, 23.73], [-5.07, 5.36, 23.77], [-0.0, 0.98, 23.82], [-1.25, 3.17, 23.73], [-2.55, 5.35, 23.73], [2.51, 0.97, 23.88], [1.28, 3.16, 23.88], [0.02, 5.35, 23.77], [-1.28, 7.52, 23.82], [3.79, 3.14, 23.88], [2.55, 5.34, 23.82], [1.26, 7.53, 23.75], [6.32, 3.14, 23.77], [-2.94, 5.58, 20.79], [-0.85, 3.39, 20.79], [-0.0, 6.32, 20.79], [1.27, 1.2, 20.8], [2.1, 4.13, 20.8], [2.95, 7.04, 20.79], [4.22, 1.95, 20.8], [5.05, 4.87, 20.79], [7.16, 2.67, 20.79], [-3.35, 7.28, 21.42], [-1.26, 5.09, 21.43], [-0.41, 8.02, 21.44], [0.83, 2.9, 21.42], [1.68, 5.84, 21.44], [2.53, 8.74, 21.44], [3.79, 3.66, 21.42], [-4.21, 4.38, 21.43], [6.73, 4.37, 21.43], [6.31, 4.62, 1.12], [-3.82, 4.62, 1.12], [-5.09, 6.8, 1.18], [-0.02, 2.44, 1.17], [-1.28, 4.63, 1.12], [-2.55, 6.8, 1.17], [2.51, 2.43, 1.21], [1.25, 4.64, 1.18], [-0.01, 6.81, 1.16], [5.06, 2.42, 1.18], [3.78, 4.62, 1.17], [2.5, 6.81, 1.16], [7.57, 2.42, 1.16], [-1.3, 1.7, 3.21], [-2.56, 3.9, 3.18], [-3.82, 6.08, 3.22], [1.23, 1.7, 3.23], [-0.04, 3.9, 3.21], [-1.29, 6.08, 3.21], [3.76, 1.7, 3.23], [2.5, 3.9, 3.23], [1.23, 6.09, 3.22], [6.29, 1.7, 3.23], [5.03, 3.9, 3.21], [3.76, 6.09, 3.21], [2.49, 8.27, 3.23], [-2.58, 5.36, 5.28], [2.48, 0.98, 5.28], [1.22, 3.18, 5.27], [-0.05, 5.36, 5.28], [-1.32, 7.55, 5.28], [3.75, 3.17, 5.27], [2.49, 5.37, 5.28], [1.21, 7.55, 5.29], [6.27, 3.18, 5.28], [5.01, 5.37, 5.28], [-5.1, 5.37, 5.29], [-0.05, 0.98, 5.28], [-1.32, 3.18, 5.26], [-1.33, 4.65, 7.34], [-2.62, 6.84, 7.34], [2.46, 2.46, 7.33], [1.21, 4.66, 7.33], [-0.08, 6.84, 7.36], [5.0, 2.45, 7.33], [3.73, 4.62, 7.32], [2.45, 6.82, 7.34], [7.53, 2.44, 7.32], [6.28, 4.64, 7.35], [-3.86, 4.62, 7.36], [-5.12, 6.82, 7.36], [-0.04, 2.46, 7.31], [-0.05, 3.9, 9.36], [-1.36, 6.21, 9.39], [3.75, 1.82, 9.4], [2.42, 3.92, 9.43], [1.09, 6.12, 9.46], [6.29, 1.8, 9.42], [5.01, 3.95, 9.39], [3.61, 6.04, 9.36], [2.44, 8.23, 9.41], [-1.23, 1.7, 9.37], [-2.55, 3.81, 9.42], [-3.94, 6.09, 9.43], [1.23, 1.7, 9.41], [1.05, 3.13, 11.42], [-0.64, 5.15, 11.42], [-1.2, 7.88, 11.45], [3.81, 3.5, 11.44], [2.23, 5.42, 11.44], [1.17, 7.61, 11.56], [-4.03, 3.96, 11.42], [0.05, 0.82, 11.43], [6.41, 4.04, 11.42], [2.63, 1.04, 11.42], [-3.36, 7.28, 13.3], [-1.2, 5.08, 13.29], [-0.4, 7.98, 13.27], [0.86, 2.9, 13.32], [1.73, 5.84, 13.29], [8.83, 2.18, 13.23], [3.8, 3.62, 13.37], [-4.19, 4.34, 13.3], [6.74, 4.34, 13.3], [-2.9, 5.56, 13.78], [-0.84, 3.37, 13.84], [0.03, 6.29, 13.88], [1.28, 1.19, 13.87], [2.12, 4.12, 13.9], [3.0, 7.06, 13.84], [4.22, 1.91, 13.9], [5.07, 4.84, 13.89], [7.16, 2.66, 13.87], [-2.93, 5.58, 15.74], [-0.84, 3.38, 15.77], [0.02, 6.31, 15.79], [1.27, 1.19, 15.78], [2.12, 4.12, 15.8], [2.97, 7.05, 15.76], [4.23, 1.92, 15.8], [5.07, 4.84, 15.8], [7.17, 2.65, 15.78], [-3.36, 7.27, 16.37], [-1.25, 5.08, 16.35], [-0.41, 8.0, 16.39], [0.85, 2.9, 16.37], [1.71, 5.83, 16.38], [2.54, 8.74, 16.38], [3.8, 3.63, 16.38], [4.66, 6.56, 16.35], [6.75, 4.36, 16.38], [-3.36, 7.28, 18.28], [-1.25, 5.09, 18.27], [-0.41, 8.01, 18.29], [0.85, 2.9, 18.29], [1.7, 5.83, 18.29], [2.53, 8.74, 18.29], [3.8, 3.63, 18.3], [4.64, 6.56, 18.27], [6.75, 4.36, 18.29], [-2.94, 5.58, 18.87], [-0.84, 3.39, 18.87], [0.01, 6.31, 18.88], [1.27, 1.2, 18.88], [2.11, 4.12, 18.88], [2.96, 7.04, 18.88], [4.22, 1.93, 18.89], [5.06, 4.86, 18.87], [7.17, 2.66, 18.89], [-2.65, 5.3, 10.68]], "top_of_the_easiest_route_A": [[5.06, 5.32, 23.73], [-5.07, 5.36, 23.77], [-0.0, 0.98, 23.82], [-1.25, 3.17, 23.73], [-2.55, 5.35, 23.73], [2.51, 0.97, 23.88], [1.28, 3.16, 23.88], [0.02, 5.35, 23.77], [-1.28, 7.52, 23.82], [3.79, 3.14, 23.88], [2.55, 5.34, 23.82], [1.26, 7.53, 23.75], [6.32, 3.14, 23.77], [-2.94, 5.58, 20.79], [-0.85, 3.39, 20.79], [-0.0, 6.32, 20.79], [1.27, 1.2, 20.8], [2.1, 4.13, 20.8], [2.95, 7.04, 20.79], [4.22, 1.95, 20.8], [5.05, 4.87, 20.79], [7.16, 2.67, 20.79], [-3.35, 7.28, 21.42], [-1.26, 5.09, 21.43], [-0.41, 8.02, 21.44], [0.83, 2.9, 21.42], [1.68, 5.84, 21.44], [2.53, 8.74, 21.44], [3.79, 3.66, 21.42], [-4.21, 4.38, 21.43], [6.73, 4.37, 21.43], [6.32, 4.66, 1.12], [-3.8, 4.66, 1.12], [-5.07, 6.85, 1.18], [-0.01, 2.49, 1.17], [-1.27, 4.68, 1.12], [-2.53, 6.85, 1.17], [2.53, 2.48, 1.21], [1.26, 4.68, 1.18], [0.01, 6.86, 1.16], [5.07, 2.47, 1.18], [3.8, 4.67, 1.17], [2.52, 6.86, 1.16], [7.58, 2.47, 1.16], [-1.28, 1.8, 3.21], [-2.53, 3.99, 3.19], [-3.79, 6.17, 3.21], [1.25, 1.8, 3.22], [-0.02, 3.99, 3.22], [-1.26, 6.17, 3.21], [3.8, 1.8, 3.22], [2.52, 3.99, 3.23], [1.26, 6.18, 3.23], [6.33, 1.8, 3.22], [5.05, 3.99, 3.22], [3.79, 6.18, 3.2], [2.52, 8.37, 3.22], [-2.53, 5.49, 5.26], [2.52, 1.12, 5.25], [1.26, 3.31, 5.28], [-0.01, 5.5, 5.3], [-1.26, 7.7, 5.26], [3.79, 3.31, 5.29], [2.53, 5.5, 5.28], [1.27, 7.69, 5.28], [6.31, 3.32, 5.29], [5.05, 5.49, 5.28], [-5.06, 5.49, 5.26], [-0.02, 1.13, 5.26], [-1.28, 3.32, 5.29], [-1.29, 4.83, 7.37], [-2.52, 7.04, 7.26], [2.52, 2.61, 7.35], [1.26, 4.82, 7.33], [-0.0, 7.03, 7.33], [5.06, 2.64, 7.36], [3.78, 4.8, 7.36], [2.51, 7.0, 7.34], [7.57, 2.64, 7.35], [6.32, 4.82, 7.39], [-3.81, 4.78, 7.3], [-5.09, 7.01, 7.27], [0.0, 2.63, 7.33], [0.01, 4.14, 9.38], [-1.27, 6.36, 9.37], [3.81, 1.95, 9.44], [2.49, 4.1, 9.42], [1.18, 6.34, 9.43], [6.34, 2.02, 9.47], [5.04, 4.17, 9.45], [3.69, 6.3, 9.41], [2.49, 8.5, 9.4], [-1.2, 1.97, 9.44], [-2.49, 4.13, 9.5], [-3.75, 6.36, 9.16], [1.28, 1.9, 9.4], [1.09, 3.21, 11.41], [-0.98, 5.04, 11.38], [-1.13, 7.76, 11.44], [3.77, 3.42, 11.45], [2.16, 5.46, 11.43], [1.3, 7.78, 11.54], [-4.01, 3.62, 11.5], [0.05, 1.02, 11.48], [6.38, 3.8, 11.47], [2.72, 0.72, 11.38], [-3.37, 7.21, 13.3], [-1.25, 5.03, 13.27], [-0.41, 7.93, 13.28], [0.84, 2.84, 13.3], [1.71, 5.78, 13.29], [8.82, 2.12, 13.21], [3.79, 3.55, 13.38], [-4.19, 4.25, 13.36], [6.72, 4.27, 13.32], [-2.94, 5.5, 13.82], [-0.86, 3.32, 13.83], [0.01, 6.23, 13.85], [1.27, 1.14, 13.86], [2.11, 4.06, 13.89], [2.99, 7.0, 13.83], [4.21, 1.85, 13.9], [5.06, 4.76, 13.94], [7.15, 2.59, 13.9], [-2.94, 5.54, 15.76], [-0.85, 3.34, 15.76], [0.01, 6.26, 15.77], [1.26, 1.15, 15.77], [2.1, 4.08, 15.8], [2.95, 7.01, 15.76], [4.22, 1.88, 15.8], [5.06, 4.79, 15.83], [7.16, 2.6, 15.8], [-3.37, 7.23, 16.37], [-1.26, 5.04, 16.36], [-0.42, 7.96, 16.39], [0.83, 2.86, 16.37], [1.69, 5.79, 16.37], [2.53, 8.7, 16.38], [3.79, 3.58, 16.39], [4.64, 6.52, 16.36], [6.75, 4.32, 16.39], [-3.37, 7.26, 18.29], [-1.26, 5.07, 18.27], [-0.42, 7.99, 18.29], [0.84, 2.88, 18.29], [1.69, 5.8, 18.28], [2.53, 8.72, 18.29], [3.79, 3.61, 18.3], [4.64, 6.54, 18.28], [6.74, 4.34, 18.29], [-2.94, 5.56, 18.87], [-0.84, 3.37, 18.88], [0.0, 6.29, 18.88], [1.26, 1.18, 18.89], [2.1, 4.1, 18.88], [2.95, 7.02, 18.88], [4.22, 1.91, 18.89], [5.05, 4.84, 18.87], [7.16, 2.64, 18.89], [-4.18, 5.36, 10.67]]}, "notes_on_the_results": {"doubts": ["For O as an interstitial, at the interface: its lowest form also has Cu of the clean cell over 0.7 Å from any site, as when the guest pushes an atom aside or takes its place, or the other material flexes."]}, "run_times": ["search for forms and paths on the learned potential PET-MAD, 20 runs (108 to 161 atoms): 2 to 446 s each on 8 vCPUs (AMD EPYC, Intel Xeon).", "search for forms and paths on the learned potential PET-MAD (161 atoms): 8,087 s on 16 vCPUs (AMD EPYC).", "force constants on the learned potential PET-MAD, from which DFT's optimiser starts, 16 runs (160 to 161 atoms): 48 to 141 s each on 8 vCPUs (AMD EPYC, Intel Xeon).", "r²SCAN relaxations of forms, paths and saddles in the DFT code, 6 runs (160 to 161 atoms): 322 to 700 s each on 16 vCPUs (AMD EPYC, AMD EPYC 9755, Intel Xeon, Intel Xeon 6975P-C).", "r²SCAN single point, with a search for lower electronic states, in the DFT code, 17 runs (108 to 161 atoms): 37 to 66 s each on one H100.", "PBEsol stresses of the perfect crystal, for its lattice, in the DFT code (1 atoms): 4 s on 16 vCPUs (AMD EPYC).", "PBEsol single point, with a search for lower electronic states, in the DFT code, 4 runs (108 to 160 atoms): 281 to 721 s each on 16 vCPUs (AMD EPYC, Intel Xeon, Intel Xeon 6975P-C).", "RPBE stresses of the perfect crystal, for its lattice, in the DFT code (1 atoms): 5 s on 16 vCPUs (AMD EPYC).", "RPBE single point, with a search for lower electronic states, in the DFT code, 4 runs (108 to 160 atoms): 298 to 745 s each on 16 vCPUs (AMD EPYC, AMD EPYC 9755, Intel Xeon, Intel Xeon 6975P-C).", "r²SCAN relaxations of forms, paths and saddles in the DFT code, 22 runs (161 atoms): 11 to 108 s each on one H100.", "PBEsol single point, with a search for lower electronic states, in the DFT code, 6 runs (108 to 161 atoms): 23 to 41 s each on one H100.", "RPBE single point, with a search for lower electronic states, in the DFT code, 6 runs (108 to 161 atoms): 26 to 37 s each on one H100.", "r²SCAN single point, with a search for lower electronic states, in the DFT code, 2 runs (108 to 160 atoms): 441 to 1,426 s each on 16 vCPUs (AMD EPYC, AMD EPYC 9755).", "r²SCAN relaxations of forms, paths and saddles in the DFT code, 4 runs (108 to 109 atoms): 211 to 590 s each on 8 vCPUs (AMD EPYC, Intel Xeon)."]}